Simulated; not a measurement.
{"series": "Ordered monolayers: R = dodecyl; bare Ta(110); 5.21 molecules per nm²", "what_changes": "the head", "about": "These values are gathered from the members' own records, and the series may have further members that aren't given here. A pair of members is compared in the methods that have both. The methods disagree on it if two put it in opposite orders, each by more than any stated margin, and it's otherwise too close to tell if one is within that margin. Signs are counted likewise. A percentage is null where the mean size is within the margin. Agreement between methods doesn't show that they're right.", "quantities": [{"quantity": "the energy of the equation, per molecule, in eV", "methods_and_checks": ["Plane-wave PAW DFT in VASP 6.6.1, at 0 K with no vibrations. rev-vdW-DF2 relaxed the structures, and r²SCAN+rVV10, optB88-vdW and BEEF-vdW are single points on those. These calculations missed our marks against measured monolayers, as their changes of work function are off by 69 to 87%, mostly too negative, and their energies are unchecked. A second, harder search of 55 random layers found a packing over 0.1 eV lower for 3 of them, by up to 0.3 eV (16%). It moved their changes of work function, which depend strongly on the packing, by about 0.14 eV (12%) on average, and by up to 1.6 eV."], "members": [{"member": "R–COOH → RCOO* + ½ H₂", "note": "A carboxylate has bent over, and binds through its carbon too, with two single C–O bonds. Its dipole is unlike the upright form's.", "rev-vdW-DF2": -4.06, "r²SCAN+rVV10": -4.4, "optB88-vdW": -4.46, "BEEF-vdW": -3.45}, {"member": "R–C≡CH → RCC* + ½ H₂", "rev-vdW-DF2": -4.75, "r²SCAN+rVV10": -5.16, "optB88-vdW": -5.0, "BEEF-vdW": -4.19}, {"member": "R–NH₂ → RNH₂*", "rev-vdW-DF2": -1.84, "r²SCAN+rVV10": -1.93, "optB88-vdW": -2.27, "BEEF-vdW": -1.39}, {"member": "R–OH → RO* + ½ H₂", "rev-vdW-DF2": -3.03, "r²SCAN+rVV10": -3.24, "optB88-vdW": -3.48, "BEEF-vdW": -2.54}, {"member": "R–PO(OH)₂ → RPO₃* + H₂", "rev-vdW-DF2": -4.46, "r²SCAN+rVV10": -4.89, "optB88-vdW": -5.01, "BEEF-vdW": -3.76}, {"member": "R–PO(OH)₂ → RPO₃H* + ½ H₂", "rev-vdW-DF2": -3.92, "r²SCAN+rVV10": -4.21, "optB88-vdW": -4.45, "BEEF-vdW": -3.13}, {"member": "R–SH → RS* + ½ H₂", "rev-vdW-DF2": -3.53, "r²SCAN+rVV10": -3.79, "optB88-vdW": -3.86, "BEEF-vdW": -2.98}, {"member": "R–SO₃H → RSO₃* + ½ H₂", "rev-vdW-DF2": -3.31, "r²SCAN+rVV10": -3.61, "optB88-vdW": -3.87, "BEEF-vdW": -2.71}], "agreement": {"margin": 0.1, "all methods": {"on_each_member's_sign": {"agree": 8, "disagree": 0}, "on_each_pair's_order": {"agree": 25, "disagree": 0, "too_close_to_tell": 3}}, "r²SCAN+rVV10 against rev-vdW-DF2": {"on_each_member's_sign": {"agree": 8, "disagree": 0}, "on_each_pair's_order": {"agree": 28, "disagree": 0}, "mean_difference": -0.291, "mean_absolute_difference_as_percent_of_the_mean_size": 8.1, "mean_absolute_difference_in_changes_between_members_as_percent_of_their_mean_size": 12.0}, "optB88-vdW against rev-vdW-DF2": {"on_each_member's_sign": {"agree": 8, "disagree": 0}, "on_each_pair's_order": {"agree": 25, "disagree": 0, "too_close_to_tell": 3}, "mean_difference": -0.438, "mean_absolute_difference_as_percent_of_the_mean_size": 12.1, "mean_absolute_difference_in_changes_between_members_as_percent_of_their_mean_size": 12.2}, "BEEF-vdW against rev-vdW-DF2": {"on_each_member's_sign": {"agree": 8, "disagree": 0}, "on_each_pair's_order": {"agree": 28, "disagree": 0}, "mean_difference": 0.594, "mean_absolute_difference_as_percent_of_the_mean_size": 16.4, "mean_absolute_difference_in_changes_between_members_as_percent_of_their_mean_size": 12.1}}}, {"quantity": "the change of work function, in eV", "methods_and_checks": ["Plane-wave PAW DFT in VASP 6.6.1, at 0 K with no vibrations. rev-vdW-DF2 relaxed the structures, and r²SCAN+rVV10, optB88-vdW and BEEF-vdW are single points on those. These calculations missed our marks against measured monolayers, as their changes of work function are off by 69 to 87%, mostly too negative, and their energies are unchecked. A second, harder search of 55 random layers found a packing over 0.1 eV lower for 3 of them, by up to 0.3 eV (16%). It moved their changes of work function, which depend strongly on the packing, by about 0.14 eV (12%) on average, and by up to 1.6 eV."], "members": [{"member": "R–COOH → RCOO* + ½ H₂", "note": "A carboxylate has bent over, and binds through its carbon too, with two single C–O bonds. Its dipole is unlike the upright form's.", "rev-vdW-DF2": -1.31, "r²SCAN+rVV10": -1.46, "optB88-vdW": -1.23, "BEEF-vdW": -1.19}, {"member": "R–C≡CH → RCC* + ½ H₂", "rev-vdW-DF2": -0.94, "r²SCAN+rVV10": -1.05, "optB88-vdW": -0.89, "BEEF-vdW": -0.83}, {"member": "R–NH₂ → RNH₂*", "rev-vdW-DF2": -3.04, "r²SCAN+rVV10": -3.25, "optB88-vdW": -3.04, "BEEF-vdW": -3.04}, {"member": "R–OH → RO* + ½ H₂", "rev-vdW-DF2": -2.54, "r²SCAN+rVV10": -2.72, "optB88-vdW": -2.51, "BEEF-vdW": -2.51}, {"member": "R–PO(OH)₂ → RPO₃* + H₂", "rev-vdW-DF2": -2.95, "r²SCAN+rVV10": -3.17, "optB88-vdW": -2.89, "BEEF-vdW": -2.85}, {"member": "R–PO(OH)₂ → RPO₃H* + ½ H₂", "rev-vdW-DF2": -2.76, "r²SCAN+rVV10": -2.97, "optB88-vdW": -2.73, "BEEF-vdW": -2.7}, {"member": "R–SH → RS* + ½ H₂", "rev-vdW-DF2": -2.39, "r²SCAN+rVV10": -2.57, "optB88-vdW": -2.34, "BEEF-vdW": -2.31}, {"member": "R–SO₃H → RSO₃* + ½ H₂", "rev-vdW-DF2": -3.11, "r²SCAN+rVV10": -3.35, "optB88-vdW": -3.08, "BEEF-vdW": -3.03}], "agreement": {"margin": 0.3, "all methods": {"on_each_member's_sign": {"agree": 8, "disagree": 0}, "on_each_pair's_order": {"agree": 21, "disagree": 0, "too_close_to_tell": 7}}, "r²SCAN+rVV10 against rev-vdW-DF2": {"on_each_member's_sign": {"agree": 8, "disagree": 0}, "on_each_pair's_order": {"agree": 21, "disagree": 0, "too_close_to_tell": 7}, "mean_difference": -0.188, "mean_absolute_difference_as_percent_of_the_mean_size": 7.9, "mean_absolute_difference_in_changes_between_members_as_percent_of_their_mean_size": 5.4}, "optB88-vdW against rev-vdW-DF2": {"on_each_member's_sign": {"agree": 8, "disagree": 0}, "on_each_pair's_order": {"agree": 21, "disagree": 0, "too_close_to_tell": 7}, "mean_difference": 0.0413, "mean_absolute_difference_as_percent_of_the_mean_size": 1.7, "mean_absolute_difference_in_changes_between_members_as_percent_of_their_mean_size": 3.1}, "BEEF-vdW against rev-vdW-DF2": {"on_each_member's_sign": {"agree": 8, "disagree": 0}, "on_each_pair's_order": {"agree": 21, "disagree": 0, "too_close_to_tell": 7}, "mean_difference": 0.0725, "mean_absolute_difference_as_percent_of_the_mean_size": 3.0, "mean_absolute_difference_in_changes_between_members_as_percent_of_their_mean_size": 5.3}}}]}